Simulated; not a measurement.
{"formula": "Mg2Rh3Ir3B4", "space_group": "Pm", "property": "Bader charges", "method": {"name": "r²SCAN, with Bader's analysis of the density", "program": "our DFT code", "known_error": "In our tests on over 100 crystals, our DFT code's and VASP's mean charges of an element differed by 0.01 e in the median, and by about 0.3 e at most, in perchlorates, where our DFT code's match a calculation with all the electrons."}, "notes": ["Sites are numbered by element in the order of the structure's list, and are given only where an element's atoms differ by 0.05 e or more.", "A Bader charge is not an oxidation state: in a salt it's usually smaller, and in an alloy it also counts how the atoms share the space.", "Our own script averages the atoms' charges, and gives any maximum of the density on a bond between two like atoms of a non-metal or metalloid to those atoms.", "Electrons between the atoms, as in an electride, count as an atom's unless the density has a maximum there.", "The values leave out spin–orbit coupling."], "values": {"mean_charges_e": {"Mg": 1.64, "Rh": -0.5, "Ir": -0.68, "B": 0.07}, "charges_of_unlike_sites_e": {"Rh1": -0.45, "Rh2": -0.52, "Rh3": -0.52}, "mean_basin_volumes_Å3": {"Mg": 6.0, "Rh": 17.4, "Ir": 19.6, "B": 6.9}}, "structure": {"cell": {"a": 5.442, "b": 2.869, "c": 9.638, "beta": 90}, "sites": [["Mg", "1a", 0, 0, 0], ["Mg", "1a", 0.4779, 0, 0.4865], ["Rh", "1b", 0.1646, 0.5, 0.7654], ["Rh", "1b", 0.2937, 0.5, 0.2574], ["Rh", "1b", 0.7941, 0.5, 0.2219], ["Ir", "1b", 0.4892, 0.5, 0.9893], ["Ir", "1b", 0.6631, 0.5, 0.7126], ["Ir", "1b", 0.9934, 0.5, 0.4907], ["B", "1a", 0.0232, 0, 0.3261], ["B", "1a", 0.4438, 0, 0.8239], ["B", "1a", 0.5245, 0, 0.1541], ["B", "1a", 0.9414, 0, 0.6564]], "relaxed_in": "r²SCAN", "starting_structure": "a guess, made by putting other elements into another crystal's structure, and relaxing or resizing it with learned potentials"}, "ground_state": {"method": "r²SCAN", "program": "our DFT code", "energy_above_hull_meV_per_atom": 0, "magnetic_order": "none"}, "run_times": {"this_property": ["Our DFT code, r²SCAN single point with Bader charges (12 atoms, 616 k-points): 37 s on 16 vCPUs (AMD EPYC)."]}}